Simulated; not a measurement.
{"property": "nucleation of a metal on a surface: a small cluster, flat against heaped", "metal": "Ir", "atoms": 6, "substrate": "Ag(111)", "series": ["Ir clusters on Ag(111), by the number of atoms", "Clusters of 6 atoms on Ag(111), by the metal", "Clusters of 6 Ir atoms, by the substrate"], "slab": "The slab was cut from the bulk crystal, and its lowest 32 atoms are held. Its cell has 64 atoms.", "method": "Plane-wave PAW DFT, with a dipole correction, a 3×3 k-mesh and 0.15 eV of Gaussian smearing, from which the energies are extrapolated to none. r²SCAN+rVV10 (cutoff 570 eV) chose the structures. RPBE (420 eV) and PBEsol (420 eV) relaxed those again wherever they give a value, with no wider search. Each of these has its own lattice constant. In the DFT code each final energy had a search for lower electronic states with collinear spins, which doesn't try every magnetic order. There is no spin–orbit, zero-point or thermal term, and no vibrations were calculated. The free atom is in each method's lowest state, which needn't be the real atom's.", "search": "The learned potentials PET-MAD-S v1.6.0 and PET-OMat-S v1.0.0 (with D3) relaxed 200 random, grown and altered starts, and any that split or came within 4.3 Å of its periodic image was dropped. r²SCAN+rVV10 at 450 eV on a 2×2 k-mesh shifted off Γ began to relax 17 of their low structures, and went on with 4, of which 2 had the full settings. A potential also chose some of the relaxations' steps, but every structure here ends on DFT's own forces (at most 0.06 eV/Å, or 0.08 in the other relaxed methods).", "definitions": "A cluster is heaped if an atom sits on top of others, or stands over 1.2 Å above one and clearly further from the slab, so an upright one counts. Any other is called flat, and can be tilted, puckered or even three-dimensional. Either may be a saddle. One under which a bond of the slab has parted counts apart, as reacted. Reactions, alloying and defects weren't searched for. But for their difference, the energies are of the lower of flat and heaped, and a positive binding is a gain.", "known_errors": "This method missed our own marks against measurements. In r²SCAN+rVV10, dimers' binding on metals had a median error of 47% (0.09 eV; always guessing the measured median gives 34%), too strong in 6 of 14, with the right sign in 10 of 11 changes over 0.1 eV. Lone atoms' binding, nearly all on metals, had a median error of 26% (0.53 eV; always guessing the measured median gives 15%), too strong in 21 of 26, with the right sign in 48 of 62 changes over 0.1 eV. Whether the flat cluster of six is the lower gave the observed wetting in 50 of 59 pairs, and wrongly said 'wets' in 9 and 'does not wet' in 0, while guessing that metals alone are wetted gets 50. No nitride, silica or passivated face was among these. A search of twice the effort from another seed, on 25 random pairs of this sort, ended over 0.1 eV lower for 8 of 129 structures and as much higher for 1 (by at most 1.2 eV, or 11% of that one's binding against free atoms). It found 6 forms that the first hadn't, and missed 3. With a denser mesh (and a metal one layer thicker) or a wider sheet, the binding per atom of 12 clusters of four against free atoms moved by at most 0.09 eV (2%). Heaped less flat moved by at most 0.11 eV (10% of its mean size), but for one case whose new search missed the lowest heap, by 2.0 eV.", "doubts": ["Some of these results are doubtful; see the notes after them."], "energies_eV": {"heaped less flat, for the whole cluster (positive if flat is lower)": {"r²SCAN+rVV10": 0.69, "RPBE": 0.32, "PBEsol": 0.54}, "binding per atom, against lone adatoms": {"r²SCAN+rVV10": 2.15, "RPBE": 2.07, "PBEsol": 2.31}, "binding of the last atom, against a lone adatom": {"r²SCAN+rVV10": 3.02, "RPBE": 3.01, "PBEsol": 3.33}, "energy per atom over the bulk metal": {"r²SCAN+rVV10": 2.14, "RPBE": 1.87, "PBEsol": 2.21}, "binding per atom, against free atoms": {"r²SCAN+rVV10": 5.44, "RPBE": 4.66, "PBEsol": 6.17}, "binding against two clusters, of 4 and 2 atoms": {"r²SCAN+rVV10": 3.34, "RPBE": 3.29, "PBEsol": 3.8}, "binding against two clusters, of 3 and 3 atoms": {"r²SCAN+rVV10": 4.14, "RPBE": 4.0, "PBEsol": 4.43}}, "agreement_on_the_sign": {"heaped less flat, for the whole cluster (positive if flat is lower)": "all 3 methods agree", "binding per atom, against lone adatoms": "all 3 methods agree"}, "structures_in_r²SCAN+rVV10": {"surface_cell_ang": [[11.53, 0.0], [5.77, 9.99]], "flat": {"shape": "planar", "raised_atoms": 0, "distances_between_neighbours_ang": [2.38, 2.38, 2.39, 2.39, 2.39, 2.4, 2.4], "each_atom's_nearest_in_the_slab_ang": ["Ag 2.65, Ag 2.86, Ag 2.87", "Ag 2.72, Ag 2.92, Ag 2.92", "Ag 2.72, Ag 2.91, Ag 2.93", "Ag 2.75, Ag 2.80, Ag 2.86", "Ag 2.65, Ag 2.86, Ag 2.86", "Ag 2.75, Ag 2.80, Ag 2.86"], "heights_over_the_clean_slab's_highest_atom_but_H_ang": [2.06, 2.32, 2.32, 2.19, 2.06, 2.19], "largest_move_of_a_slab_atom_but_H_ang": 0.29, "bader_charge_e": -0.77, "atoms'_Hirshfeld_moments_muB": [0.1, 0.9, 0.9, -0.7, 0.1, -0.7], "moment_of_the_cell_muB": 0.5, "work_function_eV": 5.05, "binding_within_the_cluster_lifted_off_and_frozen_eV": 22.57, "binding_of_that_frozen_cluster_to_the_slab_eV": 10.06, "distance_to_its_periodic_image_ang": 6.2, "atoms_from_its_middle_ang": ["Ir 1.20 0.00 -0.13", "Ir 1.19 2.37 0.13", "Ir -1.19 2.38 0.13", "Ir 1.20 -2.38 0.00", "Ir -1.20 0.01 -0.13", "Ir -1.20 -2.38 0.00"], "nearest_slab_atoms_ang": ["Ag -1.52 -1.21 -2.46", "Ag 1.51 -1.21 -2.47", "Ag -1.48 3.90 -2.11", "Ag 1.46 3.90 -2.10", "Ag -0.01 -3.73 -2.14", "Ag 0.00 1.37 -2.34", "Ag 2.88 1.34 -2.02", "Ag -2.89 1.34 -2.01", "Ag 2.86 -3.65 -1.96", "Ag -2.87 -3.65 -1.96"]}, "heaped": {"shape": "three-dimensional", "raised_atoms": 2, "distances_between_neighbours_ang": [2.34, 2.38, 2.38, 2.42, 2.42, 2.42, 2.42, 2.51, 2.52], "each_atom's_nearest_in_the_slab_ang": ["Ag 2.70, Ag 2.80, Ag 2.81", "Ag 2.70, Ag 2.81, Ag 2.82", "Ag 4.39", "Ag 4.41", "Ag 2.70, Ag 2.81, Ag 2.82", "Ag 2.70, Ag 2.80, Ag 2.82"], "heights_over_the_clean_slab's_highest_atom_but_H_ang": [2.1, 2.1, 4.17, 4.17, 2.1, 2.1], "largest_move_of_a_slab_atom_but_H_ang": 0.32, "bader_charge_e": -0.37, "atoms'_Hirshfeld_moments_muB": [0.4, 0.4, 0.8, 0.8, 0.4, 0.4], "moment_of_the_cell_muB": 3.3, "work_function_eV": 4.62, "binding_within_the_cluster_lifted_off_and_frozen_eV": 23.84, "binding_of_that_frozen_cluster_to_the_slab_eV": 8.1, "distance_to_its_periodic_image_ang": 8.3, "atoms_from_its_middle_ang": ["Ir 0.40 1.68 -0.69", "Ir -1.66 0.49 -0.69", "Ir 1.01 0.59 1.38", "Ir -1.02 -0.58 1.38", "Ir -0.40 -1.68 -0.69", "Ir 1.66 -0.50 -0.69"], "nearest_slab_atoms_ang": ["Ag -0.73 1.26 -3.11", "Ag 0.75 -1.30 -3.10", "Ag 2.22 1.27 -2.78", "Ag -2.21 -1.29 -2.80", "Ag -3.59 1.21 -2.60", "Ag 0.73 3.72 -2.60", "Ag -0.73 -3.73 -2.59", "Ag 3.60 -1.25 -2.59"]}}, "lone_adatom": {"binding_against_the_free_atom_eV": {"r²SCAN+rVV10": 3.28, "RPBE": 2.59, "PBEsol": 3.86}, "in_r²SCAN+rVV10": {"each_atom's_nearest_in_the_slab_ang": ["Ag 2.62, Ag 2.62, Ag 2.62"], "heights_over_the_clean_slab's_highest_atom_but_H_ang": [1.92], "largest_move_of_a_slab_atom_but_H_ang": 0.1, "bader_charge_e": -0.24, "atoms'_Hirshfeld_moments_muB": [1.7], "moment_of_the_cell_muB": 1.7, "work_function_eV": 4.49}}, "free_atom's_unpaired_electrons": {"r²SCAN+rVV10": 3.0, "RPBE": 3.0, "PBEsol": 3.0}, "bulk_metal_cohesive_energy_eV": {"r²SCAN+rVV10": 7.58, "RPBE": 6.53, "PBEsol": 8.38}, "clean_slab_in_r²SCAN+rVV10": {"work_function_eV": 4.53}, "other_runs": "Those of the lone adatom, the clean slab and the other references are in this pair's record of two atoms, and each smaller cluster's in its own.", "notes_on_the_results": {"doubts": ["With 5 Ir a reacted structure lies lower in r²SCAN+rVV10, so the intact ones that the energies use are only metastable.", "The program questioned the state or energy of the flat cluster of 5 in PBEsol (unconfirmed_state)."]}, "run_times": ["search for a cluster's structures on the learned potential PET-MAD-S v1.6.0 (70 atoms): 524 s on 8 vCPUs (AMD EPYC).", "search for a cluster's structures on the learned potential PET-OMat-S v1.0.0 (70 atoms): 215 s on 8 vCPUs (AMD EPYC).", "r²SCAN+rVV10 points of a first look at a cluster (first steps chosen on PET-MAD-S v1.6.0, corrected to them), in the DFT code, 11 runs (70 atoms): 204 to 515 s each on 8 vCPUs (AMD EPYC, Intel Xeon).", "r²SCAN+rVV10 points of a first look at a cluster (first steps chosen on PET-OMat-S v1.0.0, corrected to them), in the DFT code, 6 runs (70 atoms): 314 to 585 s each on 8 vCPUs (AMD EPYC, Intel Xeon).", "r²SCAN+rVV10 points that relax a cluster (first steps chosen on PET-MAD-S v1.6.0, corrected to them), in the DFT code (70 atoms): 483 s on 8 vCPUs (AMD EPYC).", "r²SCAN+rVV10 points that relax a cluster, with the search for lower states (first steps chosen on PET-MAD-S v1.6.0, corrected to them), in the DFT code, 2 runs (70 atoms): 1,457 to 3,814 s each on 16 vCPUs (AMD EPYC).", "RPBE points that relax a cluster, with the search for lower states (first steps chosen on PET-MAD-S v1.6.0, corrected to them), in the DFT code, 2 runs (70 atoms): 982 to 1,148 s each on 16 vCPUs (AMD EPYC, Intel Xeon).", "PBEsol points that relax a cluster, with the search for lower states (first steps chosen on PET-MAD-S v1.6.0, corrected to them), in the DFT code, 2 runs (70 atoms): 453 to 650 s each on 16 vCPUs (AMD EPYC, Intel Xeon).", "r²SCAN+rVV10 single points of a cluster lifted off its slab, with the search for lower states, in the DFT code, 2 runs (6 atoms): 747 to 1,022 s each on 8 vCPUs (Intel Xeon)."]}